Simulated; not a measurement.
{"reaction": "Ru(EtCp)2 + H → Ru(cyclo[C(CH2CH2)CHCHCHCH])(EtCp) + H2", "what": "Abstraction in the gas: H takes H from C.", "abbreviations": {"EtCp": "ethylcyclopentadienyl, C7H9"}, "about": "One reaction of two uncharged molecules in the gas. The first is a precursor for atomic layer or chemical vapour deposition, a fragment of one or the product of its earlier exchanges, and the other a co-reactant, etchant, by-product or radical that it may meet. Such reactions run where doses overlap, and are only analogues of those on a surface. The reaction was listed by rule, so the same pair may react faster in another way, and its molecules may never have been made. Each is taken as a monomer, though some, such as BH3 and many of Al's, dimerise. Formulas show which atoms are joined, and no multiple bonds.", "method": {"program": "PySCF 2.15.1, in Gaussian basis sets with density fitting. Elements beyond Kr have scalar-relativistic core potentials, and lighter ones no relativity.", "search": "The learned potential OrbMol-v2 searched each molecule's shapes, conformers and spins. It sought the path from random guesses with the bonds half made, and by drawing the free molecules together, and followed each saddle down on both sides. Isomers of one complex are taken to interconvert freely.", "structures": "The lowest few forms of each molecule and the lowest path's saddles were relaxed in ωB97X-D3(BJ), in def2-TZVP with def2-SVP on C and H. So were that path's intermediates, and the reactants' complex and the deepest one where the potential binds them by over 34 kJ/mol, in one whole spin. That functional also gave the harmonic vibrations (by finite differences), the dipoles, the Mayer bond orders and the Hirshfeld charges, whose free atoms are spherical, spin-restricted Hartree–Fock ones.", "energies": "Single points on those structures in def2-TZVPD, with no counterpoise correction. ωB97M-V is the main method, and each molecule has the spin that is lowest in it. Open shells are unrestricted, and so is a singlet saddle, pair's complex or molecule with a partly filled d shell, where ωB97X-D3(BJ) finds that lower. Those states were tested for stability only in that functional, from which the others start. The d⁰ molecules of Cr, Ru and Os were tested too, unless a doubt says otherwise, but are taken as open shells only where all four functionals prefer that by 8 kJ/mol or more, since exact exchange favours it. Other singlet molecules are restricted and untested. r²SCAN has no exact exchange, and usually puts barriers too low. Spin–orbit coupling is left out, but for the levels of free O, OH and halogen atoms, which are from separate first-order PBE0 runs in our DFT code.", "thermal_terms": "Ideal gases at 1 bar, of rigid rotors with unscaled harmonic vibrations, each in one conformer. The entropy of modes under about 100 cm⁻¹ is damped by Grimme's formula. All the methods share these terms.", "rates": "Transition-state theory from the free reactants over each saddle, with Eckart's tunnelling. That is in series with their meeting, as hard spheres 5 Å across, and with the products' parting, by detailed balance with such a meeting (or for a single product, with its falling apart at kT/h). They're forward rates, in the limit of high pressure, with any complex in a steady state. An error of 10 kJ/mol changes one eightfold at 300 °C. The shared entropies' error can be tenfold too, and isn't in the spread."}, "known_errors": ["Against measurements on small molecules, ωB97M-V missed three of our five marks. Its reaction enthalpies are off by 7 kJ/mol on average (8%) in 27 cases with no transition metal, which passed, and by 20 (24%) in 14 with one, which missed. Its 16 rates of abstraction are off threefold on average, which passed. Its 12 other rates are off twentyfold, and their changes between like cases by 106%, which missed. The worst are its only two of transition metals: Ti(NMe2)4 with NH3 is ten million times too slow, for no known reason, and Fe(CO)4 with H2, which changes spin, 20,000 times too fast. Its 20 activation energies are off by 7 kJ/mol (42%), which missed. In that order CCSD(T), which lacks that Ti case, is off by 6%, 16%, elevenfold, eightfold and 21%. Four more cases have no calculated rate. Nearly all the rates are of silanes and germanes, and none is of Mo, W, Ru, Rh or Ir, nor of an exchange between centres, a silylation, an addition to an oxo or a transfer of O.", "In 47 random cases with a rate, most of them small, a separate search from other random starts gave one over ten times higher in 1 (2%), by 300,000 times, and over ten times lower in 2.", "DFT refines only the potential's lowest saddle for a stage, unless that fails. "], "molecules": {"Ru(EtCp)2": {"spin": "singlet", "reacting_bonds": ["C–H 1.10 Å, order 0.97"], "charges_e": ["Ru +0.30", "C -0.12"], "dipole_D": 0.2, "symmetry_number": 2}, "H": {"spin": "doublet", "dipole_D": 0.0, "symmetry_number": 1}, "Ru(cyclo[C(CH2CH2)CHCHCHCH])(EtCp)": {"spin": "doublet", "charges_e": ["Ru +0.29"], "dipole_D": 0.53, "symmetry_number": 1}, "H2": {"spin": "singlet", "reacting_bonds": ["H–H 0.76 Å, order 1.00"], "dipole_D": 0.0, "symmetry_number": 2}}, "reaction_enthalpy_at_298_K_kJ_mol": {"ωB97M-V": -9.9, "PW6B95-D3(BJ)": -13.6, "PBE0-D3(BJ)": -8.0, "r²SCAN-D4": -27.7, "range": "19.7 kJ/mol, 133% of their mean size", "signs": "agree"}, "of_which_zero_point_kJ_mol": -13.2, "reaction_entropy_at_298_K_J_mol_K": 27.0, "ωB97M-V_reaction_free_energy_at_1_bar_kJ_mol": {"100 °C": -20.3, "200 °C": -23.7, "300 °C": -27.3, "400 °C": -31.0}, "paths": [{"whole_spin": "doublet", "tries": 224, "path": "The lowest found. A lower one may exist.", "stages": [{"saddle_between": "the reactants' complex and the products' complex, by descents on the potential, whose saddle is like this one", "imaginary_mode_cm-1": "1403i", "enthalpy_over_the_free_reactants_at_298_K_kJ_mol": {"ωB97M-V": 35.4, "PW6B95-D3(BJ)": 26.0, "PBE0-D3(BJ)": 23.7, "r²SCAN-D4": 7.6, "range": "27.8 kJ/mol, 120% of their mean size", "signs": "agree"}, "of_which_zero_point_kJ_mol": -6.5, "entropy_at_298_K_J_mol_K": -95.7, "parting": ["C–H 1.39 Å, order 0.44"], "forming": ["H–H 0.93 Å, order 0.55"], "charge_on_the_first_reactants_atoms_e": 0.04, "spin_on_them": 0.61, "structure_Å": "Ru 0.00 0.00 0.00; C 3.18 -1.43 -1.51; H 4.23 -1.33 -1.82; H 3.03 -1.31 -0.43; H 2.98 -2.79 -1.69; C 2.18 -0.70 -2.37; H 2.23 -1.10 -3.40; H 2.47 0.36 -2.45; C 0.76 -0.78 -1.88; C 0.17 -1.85 -1.12; H 0.69 -2.74 -0.77; C -1.21 -1.55 -0.92; H -1.93 -2.17 -0.39; C -1.49 -0.29 -1.55; H -2.46 0.21 -1.58; C -0.27 0.18 -2.14; H -0.15 1.11 -2.70; C 2.45 2.87 -0.73; H 3.40 3.19 -1.17; H 1.93 3.77 -0.37; H 1.83 2.42 -1.52; C 2.69 1.88 0.41; H 3.26 2.37 1.21; H 3.32 1.04 0.05; C 1.42 1.31 0.99; C 0.13 1.92 1.00; H -0.13 2.87 0.54; C -0.77 1.07 1.72; H -1.83 1.26 1.90; C -0.04 -0.07 2.17; H -0.44 -0.90 2.75; C 1.31 0.07 1.72; H 2.13 -0.63 1.91; H 2.83 -3.69 -1.86"}], "lowest_complexes_found": [{"what": "the reactants' complex", "enthalpy_over_the_free_reactants_at_298_K_kJ_mol": {"ωB97M-V": 0.3, "PW6B95-D3(BJ)": -2.5, "PBE0-D3(BJ)": -0.9, "r²SCAN-D4": -1.0, "range": "2.8 kJ/mol, of values near zero", "signs": "too near zero to tell"}, "entropy_at_298_K_J_mol_K": -60.6, "parting": ["C–H 1.10 Å, order 0.97"], "forming": ["H–H 4.57 Å, order 0.00"], "charge_on_the_first_reactants_atoms_e": -0.02, "spin_on_them": 0.03}]}], "rates": {"°C": [100, 200, 300, 400], "log10_rate_constant_cm3_per_molecule_and_s": {"ωB97M-V": [-15.7, -14.7, -14.0, -13.5], "PW6B95-D3(BJ)": [-14.4, -13.7, -13.1, -12.7], "PBE0-D3(BJ)": [-14.1, -13.5, -12.9, -12.6], "r²SCAN-D4": [-12.0, -11.7, -11.5, -11.3], "range": [3.7, 3.0, 2.5, 2.2]}, "ωB97M-V_log10_chance_per_collision": [-7.1, -6.1, -5.4, -4.9], "ωB97M-V_limited_at_300_°C_by": "a saddle", "ωB97M-V_tunnelling_factor_at_the_highest_saddle": [4.0, 2.3, 1.8, 1.5]}, "run_times": ["search over shapes, conformers and spins, with the learned potential OrbMol-v2, 2 runs (32 to 33 atoms): 310 s each on 16 vCPUs (AMD EPYC).", "ωB97X-D3(BJ) relaxations and vibrations, and single points in four functionals, in PySCF, 2 runs (32 to 33 atoms): 4,807 to 6,716 s each on 16 vCPUs (AMD EPYC).", "ωB97X-D3(BJ) relaxations and vibrations, and single points in four functionals, in PySCF, 2 runs (1 to 2 atoms): 3 to 8 s each on 4 vCPUs (AMD EPYC).", "search over shapes, conformers and spins, with the learned potential OrbMol-v2 (2 atoms): 12 s on 4 vCPUs (Intel Xeon).", "search for a reaction's path, with the learned potential OrbMol-v2, 2 runs (34 atoms): 811 to 904 s each on 16 vCPUs (Intel Xeon).", "ωB97X-D3(BJ) saddle search and vibrations, and single points in four functionals, in PySCF (34 atoms): 6,120 s on 16 vCPUs (AMD EPYC).", "ωB97X-D3(BJ) relaxation of a complex, its vibrations, and single points in four functionals, in PySCF (34 atoms): 8,940 s on 16 vCPUs (AMD EPYC)."]}